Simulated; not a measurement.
{"series": "Competing phases: Ruddlesden–Popper Ca₃M₂O₇, stress-free", "what_changes": "M", "about": "These values are gathered from the members' own records, and the series may have further members that aren't given here. A pair of members is compared in the methods that have both. The methods disagree on it if two put it in opposite orders, each by more than any stated margin, and it's otherwise too close to tell if one is within that margin. Signs are counted likewise. A percentage is null where the mean size is within the margin. Agreement between methods doesn't show that they're right.", "quantities": [{"quantity": "its energy over the compounds into which it could split, in meV per formula unit", "methods_and_checks": ["DFT in VASP at 0 K, in small ordered cells, from structures that the learned potential PET-MAD proposed. Each functional has its own relaxations, but for HSE06, which is on the r²SCAN+rVV10 structures. For such cells it has no check against measurements."], "members": [{"member": "Hf", "r²SCAN+rVV10": 295.9, "PBEsol": 211.3, "LDA": 278.6, "HSE06": 182.1}, {"member": "Sn", "r²SCAN+rVV10": 164.1, "PBEsol": 73.6, "LDA": 149.7, "HSE06": 50.0}, {"member": "Ti", "r²SCAN+rVV10": 139.4, "PBEsol": 87.0, "LDA": 148.8, "HSE06": 52.3}, {"member": "Zr", "r²SCAN+rVV10": 286.8, "PBEsol": 204.1, "LDA": 273.2, "HSE06": 177.1}], "agreement": {"margin": 1.5, "all methods": {"on_each_member's_sign": {"agree": 4, "disagree": 0}, "on_each_pair's_order": {"agree": 5, "disagree": 1}}, "PBEsol against r²SCAN+rVV10": {"on_each_member's_sign": {"agree": 4, "disagree": 0}, "on_each_pair's_order": {"agree": 5, "disagree": 1}, "mean_difference": -77.5, "mean_absolute_difference_as_percent_of_the_mean_size": 35.0, "mean_absolute_difference_in_changes_between_members_as_percent_of_their_mean_size": 19.6}, "LDA against r²SCAN+rVV10": {"on_each_member's_sign": {"agree": 4, "disagree": 0}, "on_each_pair's_order": {"agree": 5, "disagree": 0, "too_close_to_tell": 1}, "mean_difference": -8.97, "mean_absolute_difference_as_percent_of_the_mean_size": 6.2, "mean_absolute_difference_in_changes_between_members_as_percent_of_their_mean_size": 13.7}, "HSE06 against r²SCAN+rVV10": {"on_each_member's_sign": {"agree": 4, "disagree": 0}, "on_each_pair's_order": {"agree": 5, "disagree": 1}, "mean_difference": -106.0, "mean_absolute_difference_as_percent_of_the_mean_size": 47.9, "mean_absolute_difference_in_changes_between_members_as_percent_of_their_mean_size": 14.4}}}]}